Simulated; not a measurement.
{"material": "Fm-3m VN(100) on P6₃mc MgTe(10-10)", "family": "metals on semiconductors and insulators", "design": {"substrate": "MgTe", "film": "VN", "fit": 1}, "method": "One abrupt interface between two stoichiometric slabs in vacuum, at 0 K, with the film strained to the substrate. Indices are on the axes of each space group's standard setting. Each crystal was relaxed beforehand in r²SCAN+rVV10 in VASP. The learned potential PET-MAD ranked its faces and endings, and with D3 chose the arrangement, and but for magnetic metals and some other magnets set the film's thinning and inner displacements and each slab's far face, which DFT holds as they are. r²SCAN+rVV10 in our DFT code (PAW, 480 eV, dipole correction) relaxed up to 6 Å on each side of the interface, and the same atoms of each slab alone, for up to three pairs of endings. The values are those of the pair with the highest work of separation less the cost of its two cuts, which is the potential's less what the bare slabs gain in DFT. Band edges are those of the unstrained bulk crystals in HSE06, plus any spin–orbit shift from r²SCAN in VASP, lined up by the atoms' potentials in each slab's middle, and followed to the interface along any field there.", "check_against_measurements": {"summary": "The barriers were compared with published measurements on 249 pairs, whatever face was measured and with a pair's two barriers related by its measured gap, and were 0.45 eV off for electrons and 0.53 for holes (root mean square), with the largest misses on wide gaps. Their differences between two substrates under one metal beat predicting none, though for electrons only narrowly without the gaps of over 5 eV, but those between two metals on one substrate didn't: they were 0.44 eV off against 0.38, though 70% of those measured at 0.2 eV or more had the right sign. The works were compared with those of 62 pairs, mostly from liquid drops on ceramics or glass and then raised by 28% (the median by which the solid metals' calculated surface energies exceed their liquids' measured surface tensions), and were 0.76 J/m² too high on average, most of all on nitrides, SiC and diamond, and their differences were worse than predicting none (1.04 against 0.54 J/m²). The dipole is unchecked. Where two metals' barriers were calculated to differ by 0.65 eV or more, the measured difference was typically a third of that, so a ranking of metals is the calculation's, and may not hold in real contacts. The 25 electron barriers that were calculated at 0.6 eV or less, with 1.5 eV or more for holes, were 0.5 eV too low on average. About a fifth of the library was added after this comparison: most of its magnets, ordered alloys and semimetals, every crystal of over 24 atoms, and those with Pr, Nd or a noble gas. Eleven electron barriers with those metals, seven of them Cr's, were then 0.77 eV off, or 0.43 without Cr on BN, which was 2.2 eV too low. Three more were stopped unfinished.", "properties": {"electron barrier": {"bar": "missed, with an error in a change of substrate of 0.63 eV, against a bar of 0.40 and 1.31 for predicting no change", "least_change_taken_as_resolved": "0.65 eV"}, "hole barrier": {"bar": "missed, with an error in a change of substrate of 0.80 eV, against a bar of 0.40 and 1.71 for predicting no change", "least_change_taken_as_resolved": "0.8 eV"}}, "failed": {"a barrier's change between two metals on one substrate": "an error of 0.44 eV, against a bar of 0.40 and 0.38 for predicting no change", "work of separation": "an error in a change of 1.04 J/m², against a bar of 0.45 and 0.54 for predicting no change"}}, "known_limit": "Against measurements of liquid metals on crystals with a gap, this method's works of separation did worse than predicting no change. They are those of ideal, clean faces, and can be many times the measured ones, above all on diamond, SiC and nitrides.", "warnings": ["VN is taken to have no magnetic order, and so has no spin here, whether or not r²SCAN would give it a moment.", "Nothing tests how far the two crystals would react in time, or whether this interface could be grown. Other faces, endings or oxygen contents can give very different values."], "substrate": {"formula": "MgTe", "space_group": "P6_3mc", "lattice_lengths_A": [4.554, 4.554, 7.436], "face": "(10-10)", "cells_in_the_ending": 1, "outer_planes_before_relaxing": "MgTe, MgTe at 1.3 Å", "on_the_relaxed_bare_face": "each element's outermost atom lies at a depth of 0.0 Å for Te and 0.9 Å for Mg", "hse06_gap_eV": 3.11, "r2scan_rvv10_gap_without_spin_orbit_coupling_eV": 3.15, "spin_orbit_coupling_included": true, "bare_ionisation_energy_eV": 6.28, "bare_electron_affinity_eV": 3.16}, "film": {"formula": "VN", "space_group": "Fm-3m", "lattice_lengths_A": [4.099, 4.099, 4.099], "face": "(100)", "cells_in_the_ending": 1, "outer_planes_before_relaxing": "VN, VN at 2.0 Å", "on_the_relaxed_bare_face": "each element's outermost atom lies at a depth of 0.0 Å for N and 0.3 Å for V", "note": "The lattice lengths are the unstrained crystal's, and the bare levels the strained film's.", "bare_work_function_eV": 3.7}, "fit": "16 cells of VN(100) on 4 of MgTe(10-10), with [03-5] along [2-42-3], in 135.5 Å² and 272 atoms; the film is strained by +3.1% and −2.3% in the plane and +0.1% along its normal", "values": {"electron_barrier_eV": 1.72, "hole_barrier_eV": 1.39, "work_of_separation_J_per_m2": 0.64, "shortest_distance_across_A": 2.13, "interface_dipole_eV": -1.19}, "standard_errors": {}, "definitions": {"electron_barrier_eV": "The substrate's conduction edge less the Fermi level.", "hole_barrier_eV": "The Fermi level less the substrate's valence edge.", "work_of_separation_J_per_m2": "The energy to part the interface into two relaxed slabs, with the film still strained.", "shortest_distance_across_A": "The shortest distance between an atom of the substrate and one of the film.", "interface_dipole_eV": "How far joining raises the film's levels against the substrate's, from where a common vacuum level puts them."}, "search": ["the learned potential PET-MAD, with D3's dispersion, relaxed 32 placings, and has a work of separation of 0.79 J/m² for this one", "MgTe ends, before relaxing and in one cell of its face, in MgTe, MgTe at 1.3 Å", "VN ends, before relaxing and in one cell of its face, in VN, VN at 2.0 Å"], "other_endings": [], "bonding": "shortest distance across 2.13 Å (N–Mg, the film's atom first); contacts within 1.17 times their covalent radii and 0.7 Å of both atoms' shortest: N–Mg 3.0 per nm² at 2.13–2.23 Å, V–Te 3.0 per nm² at 2.86–3.06 Å", "structure": {"cell_A": [[9.109, 7.436, 0.0], [-9.109, 7.436, 0.0], [0.0, 0.0, 43.2]], "symbols": "Mg Te Mg Te Mg Te Mg Te Mg Te Mg Te Mg Te Mg Te Mg Te Mg Te Mg Te Mg Te Mg Te Mg Te Mg Te Mg Te Mg Te Mg Te Mg Te Mg Te Mg Te Mg Te Mg Te Mg Te Mg Te Mg Te Mg Te Mg Te Mg Te Mg Te Mg Te Mg Te Mg Te Mg Te Mg Te Mg Te Mg Te Mg Te Mg Te Mg Te V N V N V N V N V N V N V N V N V N V N V N V N V N V N V N V N V N V N V N V N V N V N V N V N V N V N V N V N V N V N V N V N V N V N V N V N V N V N V N V N V N V N V N V N V N V N V N V N V N V N V N V N V N V N V N V N V N V N V N V N V N V N V N V N V N V N V N V N V N V N V N V N V N V N V N V N V N V N V N V N V N V N V N V N V N V N V N V N V N V N V N V N V N V N V N V N", "substrate_atoms": 80, "positions_from_the_learned_potential_A": [[0.0, 6.94, 7.44], [-0.0, 11.86, 6.58], [-2.28, 11.19, 8.0], [-2.27, 8.32, 8.14], [-2.28, 7.42, 10.8], [-2.28, 12.07, 10.71], [4.55, 3.74, 12.05], [-4.55, 8.38, 12.05], [-0.0, 7.46, 14.68], [-0.0, 12.1, 14.68], [-2.28, 11.17, 16.0], [-2.28, 8.38, 16.0], [-2.28, 7.46, 18.63], [-2.28, 12.1, 18.63], [4.55, 3.78, 20.05], [-4.55, 8.43, 19.91], [0.14, 7.46, 22.24], [0.02, 12.17, 22.69], [-2.12, 10.94, 23.93], [-2.07, 8.26, 23.56], [-4.55, 6.94, 7.44], [4.55, 4.42, 6.58], [2.28, 3.75, 8.0], [-6.83, 8.32, 8.14], [-6.83, 7.42, 10.8], [2.28, 4.64, 10.71], [0.0, 3.74, 12.05], [0.0, 0.95, 12.05], [-4.55, 7.46, 14.68], [4.55, 4.66, 14.68], [2.28, 3.74, 16.0], [-6.83, 8.38, 16.0], [-6.83, 7.46, 18.63], [2.28, 4.66, 18.63], [-0.01, 3.71, 19.93], [-0.0, 0.94, 19.87], [-4.61, 7.64, 22.57], [4.55, 4.6, 22.78], [1.91, 4.11, 24.0], [-6.95, 8.83, 23.52], [4.56, 6.94, 7.44], [-4.56, 4.42, 6.58], [2.28, 11.19, 8.0], [2.28, 8.32, 8.14], [2.28, 7.42, 10.8], [2.28, 12.07, 10.71], [0.0, 11.17, 12.05], [0.0, 8.38, 12.05], [4.55, 7.46, 14.68], [-4.55, 4.66, 14.68], [2.28, 11.17, 16.0], [2.28, 8.38, 16.0], [2.28, 7.46, 18.63], [2.28, 12.1, 18.63], [0.0, 11.29, 20.0], [0.02, 8.52, 19.74], [4.67, 7.34, 22.37], [-4.75, 4.84, 22.62], [2.28, 11.02, 23.96], [2.4, 8.34, 23.52], [0.0, 14.38, 7.44], [-0.0, 4.42, 6.58], [-2.28, 3.75, 8.0], [6.83, 8.32, 8.14], [6.83, 7.42, 10.8], [-2.28, 4.64, 10.71], [-4.55, 3.74, 12.05], [4.55, 8.38, 12.05], [-0.0, 0.02, 14.68], [-0.0, 4.66, 14.68], [-2.28, 3.74, 16.0], [6.83, 8.38, 16.0], [6.83, 7.46, 18.63], [-2.28, 4.66, 18.63], [-4.56, 3.79, 19.99], [4.56, 8.43, 19.84], [-0.03, 0.11, 22.5], [-0.27, 4.76, 22.52], [-2.54, 3.91, 23.98], [6.78, 8.65, 23.53], [-0.5, 2.3, 36.38], [-0.21, 0.21, 36.62], [1.49, 2.54, 34.58], [-0.5, 2.31, 34.47], [-0.5, 2.3, 32.44], [1.49, 2.54, 32.44], [1.54, 2.37, 30.48], [-0.45, 2.08, 30.39], [-0.48, 2.02, 28.24], [1.5, 2.43, 28.37], [1.6, 2.11, 26.38], [-0.42, 2.04, 26.26], [6.9, 7.41, 36.38], [-1.92, 12.76, 36.62], [-0.22, 0.22, 34.58], [6.9, 7.42, 34.47], [6.9, 7.42, 32.44], [-0.22, 0.21, 32.44], [-0.15, 14.73, 30.54], [6.95, 7.26, 30.42], [6.96, 7.42, 28.37], [8.97, 7.43, 28.45], [8.96, 7.46, 26.55], [6.98, 7.12, 26.37], [5.19, 5.09, 36.38], [-3.63, 10.44, 36.62], [-1.92, 12.76, 34.58], [5.19, 5.1, 34.47], [5.19, 5.09, 32.44], [-1.92, 12.76, 32.44], [-1.82, 12.61, 30.5], [5.27, 4.83, 30.41], [5.3, 4.78, 28.32], [-1.86, 12.64, 28.45], [-1.84, 12.54, 26.55], [5.3, 4.91, 26.25], [-5.63, 10.2, 36.38], [-5.34, 8.11, 36.62], [-3.63, 10.44, 34.58], [-5.62, 10.21, 34.47], [-5.63, 10.2, 32.44], [-3.63, 10.44, 32.44], [-3.52, 10.1, 30.54], [-5.56, 9.99, 30.41], [-5.61, 9.95, 28.31], [-3.56, 10.18, 28.43], [-3.59, 10.39, 26.55], [-5.53, 9.99, 26.29], [-2.78, 4.16, 36.38], [-2.49, 2.07, 36.62], [-0.79, 4.4, 34.58], [-2.78, 4.17, 34.47], [-2.78, 4.16, 32.44], [-0.79, 4.39, 32.44], [-0.72, 4.09, 30.52], [-2.73, 3.99, 30.36], [-2.77, 4.08, 28.17], [-0.74, 4.21, 28.34], [-0.7, 4.36, 26.43], [-2.73, 4.02, 26.11], [4.62, 9.27, 36.38], [4.91, 7.18, 36.62], [-2.49, 2.08, 34.58], [4.62, 9.28, 34.47], [4.62, 9.27, 32.44], [-2.49, 2.07, 32.44], [6.67, 9.39, 30.45], [4.7, 9.03, 30.38], [4.68, 8.95, 28.21], [6.64, 9.42, 28.32], [6.72, 9.02, 26.34], [4.69, 8.96, 26.25], [2.91, 6.95, 36.38], [3.2, 4.86, 36.62], [4.91, 7.19, 34.58], [2.92, 6.95, 34.47], [2.91, 6.95, 32.44], [4.91, 7.18, 32.44], [4.97, 6.82, 30.55], [2.98, 6.77, 30.4], [2.98, 6.89, 28.32], [4.99, 6.93, 28.44], [4.96, 6.91, 26.52], [3.0, 6.61, 26.28], [1.21, 4.62, 36.38], [1.49, 2.54, 36.62], [3.2, 4.86, 34.58], [1.21, 4.63, 34.47], [1.21, 4.63, 32.44], [3.2, 4.86, 32.44], [3.28, 4.63, 30.51], [1.26, 4.41, 30.36], [1.25, 4.46, 28.18], [3.26, 4.65, 28.41], [3.38, 4.6, 26.53], [1.32, 4.38, 26.11], [-5.06, 6.02, 36.38], [-4.77, 3.93, 36.62], [-3.06, 6.26, 34.58], [-5.05, 6.03, 34.47], [-5.06, 6.02, 32.44], [-3.06, 6.25, 32.44], [-2.98, 6.0, 30.54], [-4.97, 5.76, 30.39], [-4.99, 5.71, 28.28], [-2.99, 6.05, 28.41], [-3.02, 6.07, 26.46], [-5.0, 5.94, 26.23], [2.34, 11.13, 36.38], [2.63, 9.04, 36.62], [-4.77, 3.93, 34.58], [2.35, 11.14, 34.47], [2.35, 11.13, 32.44], [-4.77, 3.93, 32.44], [4.42, 11.02, 30.53], [2.41, 10.96, 30.36], [2.4, 11.07, 28.21], [4.4, 11.1, 28.33], [-4.76, 3.99, 26.41], [2.38, 11.02, 26.1], [0.64, 8.81, 36.38], [0.92, 6.72, 36.62], [2.63, 9.05, 34.58], [0.64, 8.81, 34.47], [0.64, 8.81, 32.44], [2.63, 9.04, 32.44], [2.71, 8.9, 30.46], [0.74, 8.55, 30.38], [0.72, 8.47, 28.21], [2.68, 8.91, 28.31], [2.75, 8.53, 26.34], [0.71, 8.53, 26.29], [-1.07, 6.48, 36.38], [-0.78, 4.39, 36.62], [0.92, 6.72, 34.58], [-1.07, 6.49, 34.47], [-1.07, 6.49, 32.44], [0.92, 6.72, 32.44], [1.03, 6.38, 30.54], [-1.0, 6.3, 30.39], [-1.0, 6.36, 28.27], [1.0, 6.48, 28.41], [0.99, 6.44, 26.46], [-1.0, 6.26, 26.18], [-7.33, 7.88, 36.38], [-7.05, 5.79, 36.62], [-5.34, 8.12, 34.58], [-7.33, 7.88, 34.47], [-7.33, 7.88, 32.44], [-5.34, 8.11, 32.44], [-5.24, 7.78, 30.54], [-7.27, 7.71, 30.43], [-7.25, 7.88, 28.38], [-5.24, 7.89, 28.45], [-5.3, 7.98, 26.53], [-7.26, 7.61, 26.4], [0.07, 12.99, 36.38], [0.36, 10.9, 36.62], [-7.05, 5.79, 34.58], [0.07, 13.0, 34.47], [0.07, 12.99, 32.44], [-7.05, 5.79, 32.44], [2.16, 13.06, 30.51], [0.17, 12.73, 30.41], [0.15, 12.68, 28.33], [2.12, 13.09, 28.42], [2.14, 13.02, 26.51], [0.13, 12.88, 26.28], [-1.64, 10.67, 36.38], [-1.35, 8.58, 36.62], [0.35, 10.91, 34.58], [-1.64, 10.67, 34.47], [-1.64, 10.67, 32.44], [0.35, 10.9, 32.44], [0.45, 10.54, 30.53], [-1.56, 10.5, 30.39], [-1.57, 10.61, 28.28], [0.44, 10.63, 28.36], [0.37, 10.95, 26.46], [-1.59, 10.56, 26.16], [-3.35, 8.34, 36.38], [-3.06, 6.25, 36.62], [-1.36, 8.58, 34.58], [-3.35, 8.35, 34.47], [-3.35, 8.34, 32.44], [-1.36, 8.58, 32.44], [-1.22, 8.42, 30.5], [-3.25, 8.11, 30.41], [-3.19, 8.04, 28.3], [-1.27, 8.44, 28.35], [-1.28, 8.15, 26.36], [-3.3, 8.17, 26.4]], "relaxed_positions_A": [[0.0, 6.94, 7.44], [-0.0, 11.86, 6.58], [-2.28, 11.19, 8.0], [-2.27, 8.32, 8.14], [-2.28, 7.42, 10.8], [-2.28, 12.07, 10.71], [4.55, 3.74, 12.05], [-4.55, 8.38, 12.05], [0.0, 7.46, 14.68], [0.0, 12.1, 14.68], [-2.28, 11.17, 16.0], [-2.28, 8.38, 16.0], [-2.28, 7.46, 18.63], [-2.28, 12.1, 18.63], [4.55, 3.79, 20.06], [-4.54, 8.42, 19.92], [0.11, 7.51, 22.31], [0.02, 12.18, 22.7], [-2.1, 11.01, 24.04], [-2.09, 8.31, 23.65], [-4.55, 6.94, 7.44], [4.55, 4.42, 6.58], [2.28, 3.75, 8.0], [-6.83, 8.32, 8.14], [-6.83, 7.42, 10.8], [2.28, 4.64, 10.71], [0.0, 3.74, 12.05], [0.0, 0.95, 12.05], [-4.55, 7.46, 14.68], [4.55, 4.66, 14.68], [2.28, 3.74, 16.0], [-6.83, 8.38, 16.0], [-6.83, 7.46, 18.63], [2.28, 4.66, 18.63], [-0.01, 3.72, 19.95], [-0.0, 0.94, 19.88], [-4.57, 7.64, 22.59], [4.58, 4.64, 22.78], [1.98, 4.1, 23.95], [-6.9, 8.83, 23.51], [4.56, 6.94, 7.44], [-4.56, 4.42, 6.58], [2.28, 11.19, 8.0], [2.28, 8.32, 8.14], [2.28, 7.42, 10.8], [2.28, 12.07, 10.71], [0.0, 11.17, 12.05], [0.0, 8.38, 12.05], [4.55, 7.46, 14.68], [-4.55, 4.66, 14.68], [2.28, 11.17, 16.0], [2.28, 8.38, 16.0], [2.28, 7.46, 18.63], [2.28, 12.1, 18.63], [0.0, 11.28, 20.01], [0.01, 8.5, 19.77], [4.65, 7.39, 22.4], [-4.75, 4.85, 22.65], [2.26, 11.08, 24.0], [2.39, 8.4, 23.56], [0.0, 14.38, 7.44], [-0.0, 4.42, 6.58], [-2.28, 3.75, 8.0], [6.83, 8.32, 8.14], [6.83, 7.42, 10.8], [-2.28, 4.64, 10.71], [-4.55, 3.74, 12.05], [4.55, 8.38, 12.05], [0.0, 0.02, 14.68], [0.0, 4.66, 14.68], [-2.28, 3.74, 16.0], [6.83, 8.38, 16.0], [6.83, 7.46, 18.63], [-2.28, 4.66, 18.63], [-4.56, 3.79, 20.01], [4.56, 8.43, 19.84], [-0.01, 0.12, 22.53], [-0.25, 4.79, 22.54], [-2.52, 3.92, 23.96], [6.79, 8.68, 23.51], [-0.45, 2.22, 36.42], [-0.16, 0.13, 36.66], [1.55, 2.46, 34.62], [-0.44, 2.23, 34.51], [-0.45, 2.22, 32.48], [1.55, 2.46, 32.48], [1.56, 2.53, 30.51], [-0.45, 2.18, 30.43], [-0.46, 2.15, 28.29], [1.52, 2.51, 28.4], [1.72, 2.2, 26.42], [-0.42, 2.18, 26.28], [6.95, 7.33, 36.42], [-1.87, 12.68, 36.66], [-0.16, 0.14, 34.62], [6.96, 7.34, 34.51], [6.95, 7.34, 32.48], [-0.16, 0.13, 32.48], [-0.25, 14.83, 30.54], [6.89, 7.4, 30.43], [6.94, 7.48, 28.36], [8.94, 7.52, 28.46], [8.94, 7.62, 26.55], [6.95, 7.29, 26.3], [5.25, 5.01, 36.42], [-3.58, 10.36, 36.66], [-1.87, 12.69, 34.62], [5.25, 5.02, 34.51], [5.25, 5.01, 32.48], [-1.87, 12.68, 32.48], [-1.83, 12.85, 30.53], [5.28, 4.9, 30.44], [5.28, 4.84, 28.37], [-1.87, 12.73, 28.45], [-1.88, 12.83, 26.57], [5.31, 4.99, 26.24], [-5.57, 10.12, 36.42], [-5.28, 8.03, 36.66], [-3.58, 10.36, 34.62], [-5.57, 10.13, 34.51], [-5.57, 10.12, 32.48], [-3.58, 10.36, 32.48], [-3.43, 10.12, 30.55], [-5.53, 10.07, 30.46], [-5.59, 10.09, 28.37], [-3.54, 10.31, 28.48], [-3.58, 10.39, 26.57], [-5.49, 10.08, 26.28], [-2.72, 4.08, 36.42], [-2.44, 1.99, 36.66], [-0.73, 4.32, 34.62], [-2.72, 4.09, 34.51], [-2.72, 4.08, 32.48], [-0.73, 4.32, 32.48], [-0.78, 4.19, 30.53], [-2.79, 4.03, 30.37], [-2.81, 4.19, 28.16], [-0.78, 4.29, 28.36], [-0.62, 4.23, 26.45], [-2.75, 3.99, 26.08], [4.68, 9.19, 36.42], [4.96, 7.1, 36.66], [-2.44, 2.0, 34.62], [4.68, 9.2, 34.51], [4.68, 9.19, 32.48], [-2.44, 1.99, 32.48], [6.65, 9.54, 30.51], [4.7, 9.08, 30.41], [4.72, 9.04, 28.26], [6.66, 9.49, 28.37], [6.57, 9.16, 26.36], [4.61, 9.11, 26.24], [2.97, 6.87, 36.42], [3.26, 4.78, 36.66], [4.96, 7.11, 34.62], [2.97, 6.88, 34.51], [2.97, 6.87, 32.48], [4.96, 7.1, 32.48], [4.96, 6.89, 30.54], [2.98, 6.85, 30.43], [2.99, 6.98, 28.31], [4.98, 6.99, 28.44], [4.94, 7.0, 26.53], [2.99, 6.67, 26.26], [1.26, 4.54, 36.42], [1.55, 2.46, 36.66], [3.25, 4.78, 34.62], [1.26, 4.55, 34.51], [1.26, 4.55, 32.48], [3.25, 4.78, 32.48], [3.28, 4.73, 30.52], [1.24, 4.47, 30.38], [1.2, 4.56, 28.19], [3.24, 4.75, 28.41], [3.4, 4.69, 26.53], [1.38, 4.39, 26.05], [-5.0, 5.94, 36.42], [-4.71, 3.85, 36.66], [-3.01, 6.18, 34.62], [-5.0, 5.95, 34.51], [-5.0, 5.94, 32.48], [-3.01, 6.17, 32.48], [-2.92, 5.95, 30.53], [-4.96, 5.81, 30.42], [-4.98, 5.76, 28.33], [-3.01, 6.2, 28.45], [-3.01, 5.99, 26.51], [-5.0, 5.99, 26.23], [2.4, 11.05, 36.42], [2.69, 8.96, 36.66], [-4.72, 3.86, 34.62], [2.4, 11.06, 34.51], [2.4, 11.05, 32.48], [-4.72, 3.85, 32.48], [4.29, 11.05, 30.54], [2.35, 11.09, 30.4], [2.39, 11.09, 28.26], [4.39, 11.16, 28.39], [-4.79, 3.99, 26.45], [2.32, 11.15, 26.14], [0.69, 8.73, 36.42], [0.98, 6.64, 36.66], [2.69, 8.97, 34.62], [0.69, 8.73, 34.51], [0.69, 8.73, 32.48], [2.68, 8.96, 32.48], [2.72, 9.08, 30.51], [0.72, 8.63, 30.45], [0.68, 8.52, 28.3], [2.67, 8.98, 28.39], [2.72, 8.6, 26.4], [0.7, 8.56, 26.37], [-1.02, 6.4, 36.42], [-0.73, 4.32, 36.66], [0.98, 6.64, 34.62], [-1.01, 6.41, 34.51], [-1.02, 6.41, 32.48], [0.98, 6.64, 32.48], [1.07, 6.39, 30.55], [-0.98, 6.38, 30.43], [-1.02, 6.47, 28.3], [1.0, 6.55, 28.43], [1.0, 6.38, 26.48], [-0.99, 6.21, 26.21], [-7.28, 7.8, 36.42], [-6.99, 5.71, 36.66], [-5.28, 8.04, 34.62], [-7.28, 7.81, 34.51], [-7.28, 7.8, 32.48], [-5.29, 8.03, 32.48], [-5.36, 7.78, 30.52], [-7.35, 7.88, 30.44], [-7.32, 7.94, 28.37], [-5.28, 7.97, 28.46], [-5.26, 8.02, 26.56], [-7.27, 7.73, 26.33], [0.12, 12.91, 36.42], [0.41, 10.82, 36.66], [-6.99, 5.71, 34.62], [0.13, 12.92, 34.51], [0.12, 12.91, 32.48], [-6.99, 5.71, 32.48], [2.17, 13.34, 30.52], [0.17, 12.85, 30.42], [0.16, 12.69, 28.34], [2.11, 13.17, 28.44], [2.11, 13.28, 26.54], [0.11, 13.02, 26.26], [-1.59, 10.59, 36.42], [-1.3, 8.5, 36.66], [0.41, 10.83, 34.62], [-1.58, 10.59, 34.51], [-1.58, 10.59, 32.48], [0.41, 10.82, 32.48], [0.43, 10.62, 30.54], [-1.55, 10.6, 30.42], [-1.54, 10.69, 28.3], [0.45, 10.68, 28.39], [0.31, 11.09, 26.5], [-1.59, 10.69, 26.19], [-3.29, 8.26, 36.42], [-3.01, 6.17, 36.66], [-1.3, 8.5, 34.62], [-3.29, 8.27, 34.51], [-3.29, 8.27, 32.48], [-1.3, 8.5, 32.48], [-1.33, 8.54, 30.48], [-3.31, 8.11, 30.49], [-3.25, 8.32, 28.47], [-1.28, 8.55, 28.41], [-1.26, 8.11, 26.45], [-3.27, 8.24, 26.49]], "largest_force_eV_per_A": 0.07}, "run_times": ["structure search with the learned potential PET-MAD and D3 (272 atoms): 919 s on 16 vCPUs (AMD EPYC).", "r²SCAN+rVV10 potentials and edges of a bulk crystal in our DFT code (4 atoms): 13 s on 16 vCPUs (AMD EPYC).", "HSE06 band edges of a bulk crystal in our DFT code (4 atoms): 11 s on 16 vCPUs (AMD EPYC).", "r²SCAN+rVV10 relaxation of a slab in our DFT code, 6 runs (80 to 272 atoms): 70 to 3,843 s each on 16 vCPUs (AMD EPYC, Intel Xeon).", "r²SCAN+rVV10 single point of a slab in our DFT code, 2 runs (192 to 272 atoms): 138 to 630 s each on 60 vCPUs (AMD EPYC, Intel Xeon).", "r²SCAN+rVV10 single point of a slab in our DFT code (80 atoms): 152 s on 16 vCPUs (Intel Xeon)."]}